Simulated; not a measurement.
{"material": "Fd-3m MgAl₂O₄(110) on Cmc2₁ HfGeTe₄(010)", "family": "junctions of semiconductors and insulators", "design": {"substrate": "HfGeTe4", "film": "MgAl2O4", "fit": 1}, "method": "One abrupt interface between two stoichiometric slabs in vacuum, at 0 K, with the film strained to the substrate. Indices are on the axes of each space group's standard setting. Each crystal was relaxed beforehand in r²SCAN+rVV10 in VASP. The learned potential PET-MAD ranked its faces and endings, and with D3 chose the arrangement, and but for magnetic metals and some other magnets set the film's thinning and inner displacements and each slab's far face, which DFT holds as they are. r²SCAN+rVV10 in our DFT code (PAW, 480 eV, dipole correction) relaxed up to 6 Å on each side of the interface, and the same atoms of each slab alone, for up to three pairs of endings. The values are those of the pair with the highest work of separation less the cost of its two cuts, which is the potential's less what the bare slabs gain in DFT. Band edges are those of the unstrained bulk crystals in HSE06, plus any spin–orbit shift from r²SCAN in VASP, lined up by the atoms' potentials in each slab's middle, and followed to the interface along any field there.", "check_against_measurements": {"summary": "The valence offsets were compared with published measurements on 103 pairs, whatever face was measured, and the conduction offsets on 40, many of them derived from measured gaps. They were 0.91 and 0.93 eV off (root mean square). Half of the valence offsets were within 0.38 eV, but 19 missed by over 1 eV, and the worst by 3.9 eV. Sorted afterwards, those with a face that is said to be made neutral by a partly filled plane, or with a warning of a field, did no better than predicting no change, and those with a gap of over 6 eV were about 1.2 eV off. The work and the dipole are unchecked. About a fifth of the library was added after this comparison: most of its magnets, ordered alloys and semimetals, every crystal of over 24 atoms, and those with Pr, Nd or a noble gas.", "properties": {"valence offset": {"bar": "missed, with a mean error in a change of 0.92 eV, against a bar of 0.35 and 1.76 for predicting no change", "least_change_taken_as_resolved": "0.95 eV"}, "conduction offset": {"bar": "missed, with a mean error in a change of 0.70 eV, against a bar of 0.35 and 1.42 for predicting no change", "least_change_taken_as_resolved": "0.95 eV"}}}, "known_limit": "Our DFT code often warns that a k-mesh, which is shifted off Γ, lacks the crystal's symmetry. For 107 bulk crystals with that warning, the HSE06 gaps were within 0.1 eV of VASP's. Its effect on the slabs is untested.", "warnings": ["Spin–orbit coupling may close or invert HfGeTe₄'s gap, which these edges don't allow for, so they may be out by a few tenths of an eV.", "Nothing tests how far the two crystals would react in time, or whether this interface could be grown. Other faces, endings or oxygen contents can give very different values."], "caution": "Some of these results are doubtful; see the notes after them.", "substrate": {"formula": "HfGeTe4", "space_group": "Cmc2_1", "lattice_lengths_A": [3.98, 16.195, 11.036], "face": "(010)", "cells_in_the_ending": 1, "outer_planes_before_relaxing": "Te, Te at 1.3 Å, Te at 1.6 Å, Hf at 2.2 Å", "on_the_relaxed_bare_face": "each element's outermost atom lies at a depth of 0.0 Å for Te, 2.1 Å for Hf and 3.3 Å for Ge", "hse06_gap_eV": 0.65, "r2scan_rvv10_gap_without_spin_orbit_coupling_eV": 0.48, "spin_orbit_coupling_included": true, "bare_ionisation_energy_eV": 4.66, "bare_electron_affinity_eV": 4.01}, "film": {"formula": "MgAl2O4", "space_group": "Fd-3m", "lattice_lengths_A": [8.062, 8.062, 8.062], "face": "(110)", "cells_in_the_ending": 1, "outer_planes_before_relaxing": "AlO, O at 0.3 Å, Mg₂Al₂O₄ at 1.6 Å, Al₂O₂ at 2.9 Å (the cut goes through a plane of Al₂O₂, and leaves it partly filled, with AlO)", "on_the_relaxed_bare_face": "each element's outermost atom lies at a depth of 0.0 Å for O, 0.4 Å for Al and 1.2 Å for Mg", "note": "The lattice lengths are the unstrained crystal's, and the bare levels the strained film's.", "hse06_gap_eV": 7.27, "r2scan_rvv10_gap_without_spin_orbit_coupling_eV": 6.22, "spin_orbit_coupling_included": false, "bare_ionisation_energy_eV": 7.97, "bare_electron_affinity_eV": 0.7}, "fit": "2 cells of MgAl₂O₄(110) on 2 of HfGeTe₄(010), with [001] along [100], in 87.8 Å² and 268 atoms; the film is strained by −1.2% and −3.2% in the plane and +1.2% along its normal", "values": {"valence_offset_eV": -3.34, "conduction_offset_eV": 3.27, "work_of_separation_J_per_m2": 0.43, "shortest_distance_across_A": 2.33, "interface_dipole_eV": -0.03, "alignment": "straddling (type I), with the lower conduction edge in HfGeTe₄ and the higher valence edge in HfGeTe₄"}, "standard_errors": {}, "definitions": {"valence_offset_eV": "The film's valence edge less the substrate's.", "conduction_offset_eV": "The film's conduction edge less the substrate's.", "work_of_separation_J_per_m2": "The energy to part the interface into two relaxed slabs, with the film still strained.", "shortest_distance_across_A": "The shortest distance between an atom of the substrate and one of the film.", "interface_dipole_eV": "How far joining raises the film's levels against the substrate's, from where a common vacuum level puts them."}, "search": ["the learned potential PET-MAD, with D3's dispersion, relaxed 32 placings, and has a work of separation of 0.46 J/m² for this one", "HfGeTe₄ ends, before relaxing and in one cell of its face, in Te, Te at 1.3 Å, Te at 1.6 Å, Hf at 2.2 Å", "MgAl₂O₄ ends, before relaxing and in one cell of its face, in AlO, O at 0.3 Å, Mg₂Al₂O₄ at 1.6 Å, Al₂O₂ at 2.9 Å (the cut goes through a plane of Al₂O₂, and leaves it partly filled, with AlO)"], "other_endings": [], "bonding": "shortest distance across 2.33 Å (O–Te, the film's atom first); contacts within 1.17 times their covalent radii and 0.7 Å of both atoms' shortest: O–Te 1.1 per nm² at 2.33 Å, Mg–Te 1.1 per nm² at 2.87 Å", "structure": {"cell_A": [[7.961, 0.0, 0.0], [0.0, 11.036, 0.0], [0.0, 0.0, 60.48]], "symbols": "Te Te Te Hf Te Ge Ge Te Hf Te Te Te Te Te Te Hf Te Ge Ge Te Hf Te Te Te Te Te Te Hf Te Ge Ge Te Hf Te Te Te Te Te Te Hf Te Ge Ge Te Hf Te Te Te Te Te Te Hf Te Ge Ge Te Hf Te Te Te Te Te Te Hf Te Ge Ge Te Hf Te Te Te O Al O Mg Mg Al Al O O O O O O Al Al O O Mg Mg Al Al O O O O O O Al Al O O Mg Mg Al Al O O O O O O Al Al O O Mg Mg Al Al O O O O O O Al Al O O Mg Mg Al Al O O O O O O Al Al O O Mg Mg Al Al O O O O O O Al Al O O Mg Mg Al Al O O O O O Al O O Al O Mg Mg Al Al O O O O O O Al Al O O Mg Mg Al Al O O O O O O Al Al O O Mg Mg Al Al O O O O O O Al Al O O Mg Mg Al Al O O O O O O Al Al O O Mg Mg Al Al O O O O O O Al Al O O Mg Mg Al Al O O O O O O Al Al O O Mg Mg Al Al O O O O O Al O", "substrate_atoms": 72, "positions_from_the_learned_potential_A": [[3.98, 10.69, 7.74], [3.98, 2.1, 8.98], [1.98, 8.02, 9.32], [1.99, 0.03, 9.86], [1.99, 4.68, 10.99], [3.98, 7.64, 11.09], [1.99, 2.11, 11.77], [3.98, 10.21, 11.87], [0.0, 5.53, 12.99], [0.0, 2.52, 13.51], [1.99, 7.59, 13.82], [1.99, 5.19, 15.16], [1.99, 10.71, 15.77], [1.99, 2.07, 17.11], [3.98, 8.04, 17.42], [3.98, 0.01, 17.94], [0.0, 4.68, 19.09], [1.99, 7.61, 19.16], [3.98, 2.09, 19.87], [1.99, 10.2, 19.94], [1.99, 5.53, 21.09], [1.99, 2.52, 21.61], [0.0, 7.59, 21.92], [3.98, 5.19, 23.25], [3.98, 10.71, 23.87], [3.98, 2.07, 25.2], [1.99, 8.04, 25.51], [1.99, 11.03, 26.03], [2.0, 4.64, 27.17], [3.97, 7.62, 27.26], [2.03, 2.08, 27.99], [3.99, 10.2, 28.02], [0.03, 5.54, 29.15], [7.94, 2.5, 29.7], [1.97, 7.61, 29.93], [2.04, 5.13, 31.32], [0.0, 10.69, 7.74], [0.0, 2.1, 8.98], [5.96, 8.02, 9.32], [5.97, 0.03, 9.86], [5.97, 4.68, 10.99], [7.96, 7.64, 11.09], [5.97, 2.11, 11.77], [7.96, 10.21, 11.87], [3.98, 5.53, 12.99], [3.98, 2.52, 13.51], [5.97, 7.59, 13.82], [5.97, 5.19, 15.16], [5.97, 10.71, 15.77], [5.97, 2.07, 17.11], [7.96, 8.04, 17.42], [7.96, 0.01, 17.94], [3.98, 4.68, 19.09], [5.97, 7.61, 19.16], [7.96, 2.09, 19.87], [5.97, 10.2, 19.94], [5.97, 5.53, 21.09], [5.97, 2.52, 21.61], [3.98, 7.59, 21.92], [7.96, 5.19, 23.25], [7.96, 10.71, 23.87], [7.96, 2.07, 25.2], [5.97, 8.04, 25.51], [5.97, 0.0, 26.02], [5.98, 4.67, 27.17], [0.01, 7.62, 27.26], [5.93, 2.09, 27.95], [7.96, 10.2, 28.02], [3.98, 5.53, 29.16], [4.01, 2.49, 29.75], [5.96, 7.65, 29.84], [6.0, 5.34, 31.3], [1.76, 3.77, 52.74], [0.21, 3.09, 52.4], [6.38, 3.03, 52.53], [3.14, 3.01, 51.52], [1.39, 11.0, 51.47], [6.1, 1.67, 51.25], [6.07, 4.22, 51.09], [7.93, 4.26, 51.05], [4.34, 4.41, 51.18], [0.17, 1.57, 51.47], [4.32, 1.51, 51.31], [6.35, 2.86, 49.89], [6.1, 0.24, 50.12], [4.15, 5.75, 49.97], [0.24, 2.96, 49.73], [2.09, 2.95, 49.75], [2.3, 0.19, 49.75], [7.13, 0.19, 48.46], [5.18, 2.94, 48.37], [2.24, 4.33, 48.43], [2.23, 1.56, 48.45], [4.09, 1.41, 48.44], [0.34, 1.69, 48.41], [4.11, 4.49, 48.42], [0.33, 4.2, 48.36], [2.33, 5.7, 47.14], [2.12, 2.94, 47.15], [0.23, 2.94, 46.99], [4.22, 5.7, 46.99], [6.1, 0.19, 46.83], [6.31, 2.94, 46.83], [3.18, 2.94, 45.54], [1.27, 5.7, 45.54], [6.21, 1.56, 45.54], [6.2, 4.32, 45.54], [0.14, 4.19, 45.54], [4.31, 4.46, 45.54], [0.14, 1.7, 45.54], [4.32, 1.42, 45.54], [6.31, 2.94, 44.26], [6.1, 5.7, 44.26], [4.22, 0.18, 44.1], [0.24, 2.94, 44.1], [2.12, 2.94, 43.94], [2.33, 5.7, 43.94], [7.16, 5.7, 42.66], [5.25, 2.95, 42.66], [2.22, 4.32, 42.66], [2.22, 1.56, 42.66], [4.12, 1.43, 42.66], [0.33, 1.7, 42.66], [4.12, 4.46, 42.66], [0.33, 4.18, 42.66], [2.33, 0.19, 41.38], [2.12, 2.94, 41.38], [0.23, 2.94, 41.22], [4.22, 0.18, 41.22], [6.1, 5.7, 41.06], [6.31, 2.94, 41.06], [3.18, 2.94, 39.77], [1.27, 0.19, 39.77], [6.21, 1.56, 39.77], [6.2, 4.32, 39.77], [0.14, 4.19, 39.77], [4.31, 4.46, 39.77], [0.14, 1.7, 39.77], [4.32, 1.42, 39.77], [6.31, 2.94, 38.49], [6.1, 0.19, 38.49], [4.22, 0.18, 38.33], [0.24, 2.94, 38.33], [2.12, 2.94, 38.17], [2.33, 0.19, 38.17], [7.16, 0.19, 36.89], [5.2, 2.94, 36.93], [2.25, 4.33, 36.88], [2.23, 1.56, 36.88], [4.09, 1.42, 36.9], [0.34, 1.7, 36.9], [4.12, 4.49, 36.88], [0.34, 4.2, 36.9], [2.3, 0.19, 35.59], [2.11, 2.95, 35.56], [0.27, 2.94, 35.52], [4.15, 0.22, 35.39], [6.08, 0.23, 35.29], [6.37, 2.94, 35.41], [3.17, 2.93, 33.84], [1.39, 11.03, 33.88], [6.1, 1.65, 34.15], [6.11, 4.22, 34.12], [0.08, 4.19, 34.04], [4.35, 4.39, 34.09], [0.1, 1.54, 33.96], [4.34, 1.48, 34.07], [6.33, 2.9, 32.77], [0.19, 2.87, 32.76], [1.87, 3.02, 32.34], [1.76, 9.28, 52.74], [0.21, 8.61, 52.4], [6.38, 8.54, 52.53], [3.14, 8.53, 51.52], [1.39, 5.48, 51.47], [6.1, 7.19, 51.25], [6.07, 9.74, 51.09], [7.93, 9.78, 51.05], [4.34, 9.93, 51.18], [0.17, 7.09, 51.47], [4.32, 7.03, 51.31], [6.35, 8.38, 49.89], [6.1, 5.75, 50.12], [4.15, 0.23, 49.97], [0.24, 8.48, 49.73], [2.09, 8.47, 49.75], [2.3, 5.71, 49.75], [7.13, 5.71, 48.46], [5.18, 8.46, 48.37], [2.24, 9.85, 48.43], [2.23, 7.08, 48.45], [4.09, 6.93, 48.44], [0.34, 7.2, 48.41], [4.11, 10.01, 48.42], [0.33, 9.72, 48.36], [2.33, 0.19, 47.14], [2.12, 8.46, 47.15], [0.23, 8.46, 46.99], [4.22, 0.18, 46.99], [6.1, 5.7, 46.83], [6.31, 8.46, 46.83], [3.18, 8.46, 45.54], [1.27, 0.19, 45.54], [6.21, 7.08, 45.54], [6.2, 9.84, 45.54], [0.14, 9.7, 45.54], [4.31, 9.98, 45.54], [0.14, 7.22, 45.54], [4.32, 6.94, 45.54], [6.31, 8.46, 44.26], [6.1, 0.19, 44.26], [4.22, 5.7, 44.1], [0.24, 8.46, 44.1], [2.12, 8.46, 43.94], [2.33, 0.19, 43.94], [7.16, 0.18, 42.66], [5.25, 8.46, 42.66], [2.22, 9.84, 42.66], [2.22, 7.08, 42.66], [4.12, 6.94, 42.66], [0.33, 7.22, 42.66], [4.12, 9.98, 42.66], [0.33, 9.7, 42.66], [2.33, 5.7, 41.38], [2.12, 8.46, 41.38], [0.23, 8.46, 41.22], [4.22, 5.7, 41.22], [6.1, 0.19, 41.06], [6.31, 8.46, 41.06], [3.18, 8.46, 39.77], [1.27, 5.7, 39.77], [6.21, 7.08, 39.77], [6.2, 9.84, 39.77], [0.14, 9.7, 39.77], [4.31, 9.98, 39.77], [0.14, 7.22, 39.77], [4.32, 6.94, 39.77], [6.31, 8.46, 38.49], [6.1, 5.7, 38.49], [4.22, 5.7, 38.33], [0.24, 8.46, 38.33], [2.12, 8.46, 38.17], [2.33, 5.7, 38.17], [7.12, 5.71, 36.86], [5.17, 8.46, 36.96], [2.24, 9.85, 36.89], [2.24, 7.08, 36.88], [4.11, 6.92, 36.88], [0.34, 7.2, 36.91], [4.1, 10.0, 36.91], [0.33, 9.71, 36.96], [2.31, 5.71, 35.58], [2.09, 8.47, 35.58], [0.23, 8.47, 35.58], [4.17, 5.73, 35.33], [6.16, 5.73, 35.13], [6.33, 8.37, 35.45], [3.14, 8.56, 33.83], [1.25, 5.69, 34.01], [6.09, 7.21, 34.04], [6.08, 9.75, 34.28], [7.91, 9.83, 34.31], [4.35, 9.94, 34.16], [0.15, 7.24, 33.95], [4.31, 7.04, 34.03], [6.37, 8.61, 32.82], [0.21, 8.7, 32.92], [1.77, 9.4, 32.64]], "relaxed_positions_A": [[3.98, 10.69, 7.74], [3.98, 2.1, 8.98], [1.98, 8.02, 9.32], [1.99, 0.03, 9.86], [1.99, 4.68, 10.99], [3.98, 7.64, 11.09], [1.99, 2.11, 11.77], [3.98, 10.21, 11.87], [0.0, 5.53, 12.99], [0.0, 2.52, 13.51], [1.99, 7.59, 13.82], [1.99, 5.19, 15.16], [1.99, 10.71, 15.77], [1.99, 2.07, 17.11], [3.98, 8.04, 17.42], [3.98, 0.01, 17.94], [0.0, 4.68, 19.09], [1.99, 7.61, 19.16], [3.98, 2.09, 19.87], [1.99, 10.2, 19.94], [1.99, 5.53, 21.09], [1.99, 2.52, 21.61], [0.0, 7.59, 21.92], [3.98, 5.19, 23.25], [3.98, 10.71, 23.87], [3.98, 2.07, 25.2], [1.99, 8.04, 25.51], [1.99, 11.04, 26.04], [2.0, 4.64, 27.18], [3.97, 7.6, 27.25], [2.04, 2.07, 28.01], [3.99, 10.19, 28.02], [0.02, 5.55, 29.17], [7.94, 2.5, 29.73], [1.99, 7.61, 29.9], [2.04, 5.14, 31.33], [0.0, 10.69, 7.74], [0.0, 2.1, 8.98], [5.96, 8.02, 9.32], [5.97, 0.03, 9.86], [5.97, 4.68, 10.99], [7.96, 7.64, 11.09], [5.97, 2.11, 11.77], [7.96, 10.21, 11.87], [3.98, 5.53, 12.99], [3.98, 2.52, 13.51], [5.97, 7.59, 13.82], [5.97, 5.19, 15.16], [5.97, 10.71, 15.77], [5.97, 2.07, 17.11], [7.96, 8.04, 17.42], [7.96, 0.01, 17.94], [3.98, 4.68, 19.09], [5.97, 7.61, 19.16], [7.96, 2.09, 19.87], [5.97, 10.2, 19.94], [5.97, 5.53, 21.09], [5.97, 2.52, 21.61], [3.98, 7.59, 21.92], [7.96, 5.19, 23.25], [7.96, 10.71, 23.87], [7.96, 2.07, 25.2], [5.97, 8.04, 25.51], [5.97, 0.0, 26.03], [5.98, 4.67, 27.18], [0.01, 7.6, 27.25], [5.93, 2.09, 27.98], [7.96, 10.19, 28.03], [3.97, 5.53, 29.15], [4.01, 2.48, 29.78], [5.96, 7.64, 29.85], [5.97, 5.34, 31.31], [1.76, 3.76, 52.77], [0.21, 3.09, 52.43], [6.38, 3.02, 52.55], [3.14, 3.01, 51.55], [1.39, 10.99, 51.49], [6.1, 1.67, 51.27], [6.08, 4.22, 51.12], [7.93, 4.26, 51.07], [4.34, 4.41, 51.21], [0.18, 1.57, 51.5], [4.32, 1.51, 51.34], [6.35, 2.86, 49.91], [6.1, 0.23, 50.15], [4.15, 5.75, 50.0], [0.24, 2.96, 49.75], [2.09, 2.95, 49.77], [2.3, 0.19, 49.78], [7.13, 0.19, 48.49], [5.18, 2.94, 48.39], [2.25, 4.33, 48.46], [2.23, 1.56, 48.47], [4.1, 1.41, 48.47], [0.34, 1.68, 48.43], [4.12, 4.49, 48.45], [0.33, 4.2, 48.39], [2.33, 5.7, 47.17], [2.12, 2.94, 47.17], [0.24, 2.94, 47.01], [4.22, 5.7, 47.01], [6.1, 0.18, 46.86], [6.31, 2.94, 46.86], [3.18, 2.94, 45.57], [1.27, 5.7, 45.57], [6.21, 1.56, 45.57], [6.21, 4.32, 45.57], [0.14, 4.18, 45.57], [4.31, 4.46, 45.57], [0.14, 1.7, 45.57], [4.32, 1.42, 45.57], [6.31, 2.94, 44.29], [6.1, 5.7, 44.29], [4.22, 0.18, 44.13], [0.24, 2.94, 44.13], [2.12, 2.94, 43.97], [2.33, 5.7, 43.97], [7.16, 5.7, 42.69], [5.25, 2.94, 42.69], [2.23, 4.32, 42.69], [2.23, 1.56, 42.69], [4.12, 1.42, 42.69], [0.33, 1.7, 42.69], [4.12, 4.46, 42.69], [0.34, 4.18, 42.69], [2.33, 0.18, 41.4], [2.12, 2.94, 41.4], [0.24, 2.94, 41.25], [4.22, 0.18, 41.24], [6.1, 5.7, 41.09], [6.31, 2.94, 41.09], [3.18, 2.94, 39.8], [1.27, 0.18, 39.8], [6.21, 1.56, 39.8], [6.21, 4.32, 39.8], [0.14, 4.18, 39.8], [4.31, 4.46, 39.8], [0.14, 1.7, 39.8], [4.32, 1.42, 39.8], [6.31, 2.94, 38.52], [6.1, 0.18, 38.52], [4.22, 0.18, 38.36], [0.24, 2.94, 38.36], [2.12, 2.94, 38.2], [2.33, 0.18, 38.2], [7.16, 0.18, 36.91], [5.2, 2.94, 36.95], [2.25, 4.32, 36.91], [2.23, 1.56, 36.9], [4.1, 1.42, 36.92], [0.34, 1.7, 36.93], [4.12, 4.48, 36.9], [0.34, 4.2, 36.92], [2.29, 0.19, 35.6], [2.11, 2.94, 35.58], [0.27, 2.93, 35.54], [4.15, 0.21, 35.41], [6.08, 0.23, 35.3], [6.37, 2.93, 35.42], [3.16, 2.94, 33.85], [1.4, 11.03, 33.88], [6.09, 1.65, 34.16], [6.11, 4.22, 34.14], [0.08, 4.19, 34.06], [4.34, 4.39, 34.12], [0.11, 1.55, 33.98], [4.33, 1.48, 34.09], [6.33, 2.91, 32.79], [0.19, 2.87, 32.79], [1.87, 3.05, 32.34], [1.76, 9.28, 52.77], [0.21, 8.61, 52.43], [6.38, 8.54, 52.55], [3.14, 8.53, 51.55], [1.39, 5.48, 51.49], [6.1, 7.19, 51.27], [6.08, 9.73, 51.12], [7.93, 9.78, 51.07], [4.34, 9.93, 51.21], [0.18, 7.08, 51.5], [4.32, 7.02, 51.34], [6.35, 8.38, 49.91], [6.1, 5.75, 50.15], [4.15, 0.23, 50.0], [0.24, 8.48, 49.75], [2.09, 8.47, 49.77], [2.3, 5.7, 49.78], [7.13, 5.71, 48.49], [5.18, 8.46, 48.39], [2.25, 9.85, 48.46], [2.23, 7.07, 48.47], [4.1, 6.93, 48.47], [0.34, 7.2, 48.43], [4.12, 10.0, 48.45], [0.33, 9.71, 48.39], [2.33, 0.18, 47.17], [2.12, 8.46, 47.17], [0.24, 8.46, 47.01], [4.22, 0.18, 47.01], [6.1, 5.7, 46.86], [6.31, 8.46, 46.86], [3.18, 8.46, 45.57], [1.27, 0.18, 45.57], [6.21, 7.08, 45.57], [6.21, 9.84, 45.57], [0.14, 9.7, 45.57], [4.31, 9.98, 45.57], [0.14, 7.22, 45.57], [4.32, 6.94, 45.57], [6.31, 8.46, 44.29], [6.1, 0.18, 44.29], [4.22, 5.7, 44.13], [0.24, 8.46, 44.13], [2.12, 8.46, 43.97], [2.33, 0.18, 43.97], [7.16, 0.18, 42.69], [5.25, 8.46, 42.69], [2.23, 9.84, 42.69], [2.23, 7.08, 42.69], [4.12, 6.94, 42.69], [0.33, 7.22, 42.69], [4.12, 9.98, 42.69], [0.34, 9.7, 42.69], [2.33, 5.7, 41.4], [2.12, 8.46, 41.4], [0.24, 8.46, 41.25], [4.22, 5.7, 41.24], [6.1, 0.18, 41.09], [6.31, 8.46, 41.09], [3.18, 8.46, 39.8], [1.27, 5.7, 39.8], [6.21, 7.08, 39.8], [6.21, 9.84, 39.8], [0.14, 9.7, 39.8], [4.31, 9.98, 39.8], [0.14, 7.22, 39.8], [4.32, 6.94, 39.8], [6.31, 8.46, 38.52], [6.1, 5.7, 38.52], [4.22, 5.7, 38.36], [0.24, 8.46, 38.36], [2.12, 8.46, 38.2], [2.33, 5.7, 38.2], [7.12, 5.7, 36.88], [5.17, 8.46, 36.98], [2.24, 9.84, 36.91], [2.24, 7.08, 36.91], [4.11, 6.92, 36.9], [0.34, 7.19, 36.93], [4.1, 10.0, 36.93], [0.33, 9.7, 36.98], [2.31, 5.7, 35.61], [2.1, 8.46, 35.6], [0.23, 8.47, 35.59], [4.17, 5.73, 35.35], [6.15, 5.73, 35.16], [6.32, 8.38, 35.46], [3.14, 8.54, 33.82], [1.25, 5.69, 34.03], [6.08, 7.21, 34.07], [6.07, 9.75, 34.29], [7.91, 9.83, 34.32], [4.34, 9.93, 34.18], [0.15, 7.24, 33.98], [4.31, 7.03, 34.05], [6.37, 8.6, 32.83], [0.2, 8.7, 32.94], [1.76, 9.37, 32.64]], "largest_force_eV_per_A": 0.02}, "notes_on_the_results": {"warnings": ["MgAl₂O₄'s bare levels, and so the dipole, are those of its partly filled plane, and may be far from a real surface's. So may the line-up, where the crystals hardly bond."]}, "run_times": ["structure search with the learned potential PET-MAD and D3 (268 atoms): 758 s on 16 vCPUs (AMD EPYC).", "r²SCAN+rVV10 potentials and edges of a bulk crystal in our DFT code, 2 runs (12 to 14 atoms): 4 to 13 s each on 16 vCPUs (AMD EPYC, Intel Xeon).", "HSE06 band edges of a bulk crystal in our DFT code, 2 runs (12 to 14 atoms): 11 to 47 s each on 16 vCPUs (Intel Xeon).", "r²SCAN+rVV10 relaxation of a slab in our DFT code, 3 runs (72 to 268 atoms): 127 to 849 s each on 16 vCPUs (AMD EPYC).", "r²SCAN+rVV10 single point of a slab in our DFT code, 3 runs (72 to 268 atoms): 85 to 528 s each on 16 vCPUs (AMD EPYC)."]}